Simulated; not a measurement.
{"formula": "Zr4InGe", "space_group": "P4/mcc", "property": "Bader charges", "method": {"name": "r²SCAN, with Bader's analysis of the density", "program": "our DFT code", "known_error": "In our tests on over 100 crystals, our DFT code's and VASP's mean charges of an element differed by 0.01 e in the median, and by about 0.3 e at most, in perchlorates, where our DFT code's match a calculation with all the electrons."}, "notes": ["A Bader charge is not an oxidation state: in a salt it's usually smaller, and in an alloy it also counts how the atoms share the space.", "Our own script averages the atoms' charges, and gives any maximum of the density on a bond between two like atoms of a non-metal or metalloid to those atoms.", "Electrons between the atoms, as in an electride, count as an atom's unless the density has a maximum there."], "structure": {"cell": {"a": 6.805, "c": 5.565}, "sites": [["Zr", "8m", 0.1618, 0.358, 0], ["In", "2a", 0, 0, 0.25], ["Ge", "2c", 0.5, 0.5, 0.25]], "relaxed_in": "r²SCAN", "starting_structure": "a guess, made by putting other elements into a known structure and scaling its cell"}, "values": {"mean_charges_e": {"Zr": 0.76, "In": -1.37, "Ge": -1.68}, "mean_basin_volumes_Å3": {"Zr": 19.9, "In": 26.2, "Ge": 23.3}}, "ground_state": {"method": "r²SCAN", "program": "our DFT code", "energy_above_hull_meV_per_atom": 61, "magnetic_order": "none"}, "run_times": {"this_property": ["Our DFT code, r²SCAN single point with Bader charges (12 atoms, 350 k-points): 38 s on 4 vCPUs (AMD EPYC)."]}}